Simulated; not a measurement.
{"formula": "Mg5Ir2", "space_group": "P6_3/mmc", "property": "orbital make-up of the electronic states", "method": {"name": "r²SCAN, with Löwdin's projections of the states", "program": "our DFT code", "known_error": "In our tests on 61 crystals, our DFT code and VASP agreed within 0.05 eV on a centre and 1 point on a share nine times in ten, but another choice of orbitals often changes a share by 10 to 60% of itself, and typically moves a centre by 0.1 eV, or by 0.3 for an early metal's d and 0.7 for a metal's p."}, "notes": ["Our DFT code projects the states on free atoms' orbitals, made orthogonal by Löwdin's method, and our own script averages over energy, so counts and shares are approximate.", "A shell's centre is the mean energy of the middle 80% of its filled states, over all its element's atoms, and its marks are the means around their 10% and 90% points. Its count includes its share of the bonds, so a formally empty shell has one too.", "Energies are from the Fermi level, and states are counted down to −12 eV. A shell may have gaps between its marks, so its centre is a mean and needn't be a level. Weight in a distant band can pull a mark far out, and the centre too.", "Densities of states are of both spins, and are converged to about 5%, except beside narrow peaks and in dips. Those at the Fermi level are averaged over about 0.1 eV, so beside a steep edge they take in its tail.", "These states are calculated without spin–orbit coupling, which would split Ir 5d."], "caution": "Some of these results are doubtful; see the notes after them.", "structure": {"cell": {"a": 8.528, "c": 7.997}, "sites": [["Mg", "2a", 0, 0, 0], ["Mg", "6h", 0.5387, 0.0774, 0.25], ["Mg", "12k", 0.1902, 0.3804, 0.0646], ["Ir", "2c", "1/3", "2/3", 0.25], ["Ir", "6h", 0.8792, 0.7584, 0.25]], "relaxed_in": "r²SCAN", "starting_structure": "a guess, made by putting other elements into another crystal's structure, and relaxing or resizing it with learned potentials"}, "values": {"filled_shells": {"Ir 5d": {"electrons_per_atom": 8.8, "centre_eV": -2.16, "lower_mark_eV": -3.5, "upper_mark_eV": -1.1}}, "states_at_the_fermi_level_per_eV_per_atom": 0.38, "mean_states_per_eV_per_atom_in_ranges_from_the_fermi_level": {"−1.5 to 0 eV": 0.62, "−0.3 to 0 eV": 0.33, "0 to 0.3 eV": 0.29, "0 to 1.5 eV": 0.34}, "shares_at_the_fermi_level_percent": {"Ir 5d": 31, "the rest": 69}, "states_at_the_fermi_level_per_eV_per_atom_of_its_element": {"Ir 5d": 0.42}}, "ground_state": {"method": "r²SCAN", "program": "our DFT code", "energy_above_hull_meV_per_atom": 8, "magnetic_order": "none"}, "notes_on_the_results": {"notes": ["Within 1.5 eV of the Fermi level the density of states, per eV and atom and averaged over about 0.1 eV, is highest (1.35) at −1.30 eV. It stays above half of that from −2.73 to −1.12 eV, which reaches beyond those 1.5 eV. Within 1.5 eV of the Fermi level it is lowest (0.24) at +0.30 eV.", "The rest of the states lies in shells that aren't named, such as most elements' outer s, or in no orbital, as between the atoms. At the Fermi level it is so large that the named shells are a poor description. Most metals' empty p shells aren't projected on, so their neighbours' counts and shares take in part of that weight."]}, "run_times": {"this_property": ["Our DFT code, r²SCAN single point with density of states (28 atoms, 5×5×5 k-mesh, 9×9×9 k-mesh for the density of states): 63 s on 16 vCPUs (Intel Xeon)."]}}